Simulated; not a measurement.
{"formula": "BaBi2Ta2O9", "space_group": "Cmc2_1", "property": "Bader charges", "method": {"name": "r²SCAN, with Bader's analysis of the density", "program": "our DFT code", "known_error": "In our tests on over 100 crystals, our DFT code's and VASP's mean charges of an element differed by 0.01 e in the median, and by about 0.3 e at most, in perchlorates, where our DFT code's match a calculation with all the electrons."}, "notes": ["Sites are numbered by element in the order of the structure's list, and are given only where an element's atoms differ by 0.05 e or more.", "A Bader charge is not an oxidation state: in a salt it's usually smaller, and in an alloy it also counts how the atoms share the space.", "Our own script averages the atoms' charges, and gives any maximum of the density on a bond between two like atoms of a non-metal or metalloid to those atoms.", "The values leave out spin–orbit coupling.", "The remaining notes are on the crystal's structure and ground state.", "The crystal's structure is within 0.1 Å of space group Fmm2."], "values": {"mean_charges_e": {"Ba": 1.58, "Bi": 1.98, "Ta": 3.01, "O": -1.28}, "charges_of_unlike_sites_e": {"O1": -1.39, "O2": -1.31, "O3": -1.31, "O4": -1.23, "O5": -1.23}, "mean_basin_volumes_Å3": {"Ba": 20.0, "Bi": 20.0, "Ta": 9.1, "O": 13.5}}, "structure": {"cell": {"a": 25.301, "b": 5.602, "c": 5.637}, "sites": [["Ba", "4a", 0, 0.2499, 0], ["Bi", "8b", 0.201, 0.2517, 0.1176], ["Ta", "8b", 0.0855, 0.2501, 0.506], ["O", "4a", 0, 0.2491, 0.4933], ["O", "8b", 0.0786, 0.4994, 0.2441], ["O", "8b", 0.0791, 0.0008, 0.244], ["O", "8b", 0.1594, 0.2528, 0.4816], ["O", "8b", 0.25, 0.4988, 0.8089]], "relaxed_in": "r²SCAN", "starting_structure": "a guess, made by putting other elements into another crystal's structure, and relaxing or resizing it with learned potentials"}, "ground_state": {"method": "r²SCAN", "program": "our DFT code", "energy_above_hull_meV_per_atom": 0, "magnetic_order": "none"}, "notes_on_the_results": {"notes": ["The remaining notes are on the crystal's structure and ground state.", "Without spin–orbit coupling, a wide gap in r²SCAN of an oxide of Bi is typically within about 10% of the measured edge of absorption."]}, "run_times": {"this_property": ["Our DFT code, r²SCAN single point with Bader charges (28 atoms, 100 k-points): 23 s on 16 vCPUs (AMD EPYC)."]}}